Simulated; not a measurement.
{"what": "One Ar atom of 25 eV hits α-quartz SiO₂(0001) with 9.7 geminal silanols per nm², after 9.7 exchanges per nm² of OH for Cl, along the normal, as an ion from a plasma would", "aimed_at": "point 1 of an evenly scattered sequence", "series": "Other records change one of the energy, the projectile, the angle, the aim and the surface.", "method": "Born–Oppenheimer dynamics on r²SCAN forces from plane-wave PAW DFT in VASP, at a cutoff of 400 eV, with the PAW files Si_GW, O_GW_new, H_GW, Cl_h and Ar_GW, the Γ point, Gaussian smearing of 0.08 eV and no dipole correction. Our script moved the atoms by velocity Verlet, with a varying time step. The slab was relaxed in r²SCAN, to forces of 0.04 eV/Å, and starts at rest, with no thermal or zero-point motion. The Ar arrives as a neutral atom with 25 eV far from the surface, and stands for an ion that has been neutralised on its way in. The atoms at the slab's back are on weak springs, with friction and a mass of at least 16 daltons, so that they take up the shock as a deep solid would. Atoms over 4.8 Å to the side of the first contact have a weaker friction, which takes up what would have spread sideways, unless the projectile has touched them or they're off their sites. Spin-polarised states are tried as atoms come loose. They're also tried every 70 steps while a bond is broken. From 298 fs on, up to 32 more trials come every four steps while a recoil of B, C, N, O, S, Se, Mo or W that has been torn from its bonds has no moment, or has come back with a high spin (when a lower one is tried), and up to 20 of them every ten steps while a bond is broken and there's no spin. A torn recoil counts as loose. If a trial's state is lower, and the atom or group that gains the moment is loose, that gets the difference back as motion, having been pulled back by too high a state. Otherwise the difference is lost. Whatever comes clear of the slab is taken out of the cell, and its energy is corrected for the rest of its way by calculating it and the slab apart. The run ends 60 fs after the last atom had 1 eV or was on its way out, or at a limit of time or steps. It goes on for up to 510 fs after the hardest collision while a halogen, or a projectile heavier than He, is driven in and most of the energy is potential, since it may then rebound. This one first stopped at 298 fs, and was continued in case a displaced atom had been slow only at its turning point. If a bond has changed, an atom other than H is over 2 Å from its place, or the slab has gained or lost an atom, it's then relaxed with its back held, which is a sudden quench.", "surface": "The slab was cut from the bulk crystal, with five planes of Si. Its lowest layers are held at the bulk's places, and their cut bonds are capped with OH. Its top was annealed with the learned potential PET-MAD-S 1.6, and r²SCAN+rVV10 then chose among several forms. The modified layer is the lowest of 58,561 structures that a search on learned potentials tried, of which r²SCAN+rVV10 in our DFT code relaxed and ranked the best. It needn't be the form that a plasma leaves. The cell is Si₃₅Cl₁₄O₇₀H₁₄, over 144 Å², and 10.8 Å thick. Here only 49 atoms count as its back, and the rest are free. Before the impact, as judged by distance, 14 of the cell's 14 Cl atoms are already bonded to the host (as 3 SiCl, 4 SiCl₂ and 1 SiCl₃).", "known_errors": "This is one trajectory, and no yield or mean. The first collision changes smoothly with the aim and the energy, but what leaves and what damage stays can change wholly with a shift of a few tenths of an Å, as a real surface's vibrations would bring. The surface is undamaged, where one under a plasma is soon disordered. The electrons stay in their ground state, so an ion's neutralisation energy and any heating of the electrons are left out. Along the part of its path that lies no more than 1 Å outside the slab, Lindhard and Scharff's formula puts the projectile's loss to them at 1.7 eV (7% of its energy), which is only a rough guide for so slow an atom, and ignores the slab's gap, which should lessen it. The usual cells' sizes and frictions were tested with the learned potential NEP89 and a ZBL repulsion, on 780 impacts of Ar at 25 to 75 eV on 13 surfaces, against cells of about 800 to 1,500 atoms, which for the amorphous ones were wider but no deeper. The projectile's fate was the same in 97%, and the energy that it kept differed by a mean 0.4% of the impact's. Where either cell lost an atom off its top, both lost as many in about 70%. The counts of broken bonds differed by 28% of their mean. This sort of impact hasn't been checked against measurements.", "doubts": ["Some of these results are doubtful; see the notes after them."], "depths": "Depths count down from the host's top, which is the highest atom of its own elements in the slab at rest, outside any loose molecule, and are negative above that. Bonds are judged by distance.", "first_atoms_near_the_line_of_flight_in_r²SCAN": [{"atom": "Cl", "depth_Å": -0.72, "off_the_line_by_Å": 1.93, "bonded_to": "1 Si", "its_shortest_bond_Å": 2.02, "Bader_charge_e": -0.75}, {"atom": "O", "depth_Å": 1.43, "off_the_line_by_Å": 0.54, "bonded_to": "2 Si", "its_shortest_bond_Å": 1.6, "Bader_charge_e": -1.61}, {"atom": "Si", "depth_Å": 1.06, "off_the_line_by_Å": 1.71, "bonded_to": "2 Cl and 2 O", "its_shortest_bond_Å": 1.6, "Bader_charge_e": 3.08}, {"atom": "Si", "depth_Å": 2.71, "off_the_line_by_Å": 0.83, "bonded_to": "4 O", "its_shortest_bond_Å": 1.61, "Bader_charge_e": 3.24}], "outcome_in_r²SCAN": "The Ar hasn't left by the end, when it's 0.3 Å beneath the host's top, with 0.1 eV of kinetic energy. Once relaxed it lies 3.2 Å above the host's top, 3.65 Å from the nearest Cl. Nothing leaves within 551 fs. Once relaxed, the slab's remaining atoms are within 0.5 Å of their places, and no bond between them is broken or new.", "the_trajectory_in_r²SCAN": {"fs": 551, "steps": 234, "the_projectile's_greatest_depth_Å": 1.55, "its_closest_approaches_Å": {"Cl": 2.16, "O": 1.68, "Si": 1.9}, "greatest_kinetic_energy_of_one_of_the_slab's_atoms_eV": {"Si": {"in_the_trajectory": 2.18, "from_a_head-on_collision_of_two_free_atoms": 24.24}, "O": {"in_the_trajectory": 8.96, "from_a_head-on_collision_of_two_free_atoms": 20.42}, "Cl": {"in_the_trajectory": 1.13, "from_a_head-on_collision_of_two_free_atoms": 24.91}}, "where_the_energy_is_at_the_end_eV": {"the_motion_of_all_that_left": 0.0, "the_motion_of_all_that_stayed": 4.15, "potential_energy": 5.96, "taken_up_by_friction": 15.41, "lost_by_the_total's_error": -0.52}, "some_steps": {"columns": ["fs", "the projectile's depth, Å", "its kinetic energy, eV", "its nearest atom, Å", "the slab's kinetic energy, eV", "the potential energy, eV"], "rows": [[1.2, -3.84, 25.02, "Cl 3.67", 0.0, -0.02], [7.1, -3.19, 24.96, "Cl 3.14", 0.0, 0.03], [13.0, -2.55, 24.55, "Cl 2.67", 0.0, 0.43], [19.0, -1.9, 23.19, "Cl 2.31", 0.07, 1.73], [25.1, -1.28, 21.11, "Cl 2.16", 0.43, 3.44], [31.4, -0.66, 18.9, "O 2.13", 1.07, 4.99], [39.6, 0.0, 9.57, "O 1.68", 4.64, 10.77], [116.7, 1.35, 1.65, "O 2.41", 9.97, 12.66], [228.9, 1.11, 0.07, "Si 2.87", 9.46, 10.41], [354.8, 0.62, 0.18, "Cl 2.78", 5.68, 9.36], [518.5, 0.25, 0.07, "O 2.78", 4.52, 6.27]]}}, "the_hardest_collision": {"about": "The step with the greatest force on the projectile, before anything had left. Its potential energy counts from the slab at rest and the projectile far away, and is a single point in each method on r²SCAN's structures.", "fs": 39.6, "depth_Å": 0.0, "nearest_atom": "O", "distance_Å": 1.68, "r²SCAN_force_eV_per_Å": 23.4, "the_projectile's_kinetic_energy_eV": 9.57, "potential_energy_eV": {"r²SCAN": 10.77, "r²SCAN+rVV10": 10.57, "PBEsol": 10.17, "RPBE": 11.61}, "the_methods'_spread": "1.44 eV, which is 6% of the impact's energy"}, "afterwards": {"about": "The slab was relaxed in r²SCAN to forces of 0.04 eV/Å, which can leave a few tenths of an eV of strain. The lasting energy is that of this slab over the untouched slab's and the free projectile's. The other methods' are single points on r²SCAN's structures.", "lasting_energy_eV (negative is downhill)": {"r²SCAN": -0.03, "r²SCAN+rVV10": -0.08, "PBEsol": 0.0, "RPBE": -0.01}, "methods_on_its_sign": "too near zero to tell", "the_projectile's_place": "5.20 -1.43 3.16"}, "starting_structure": {"about": "36 atoms at and beneath the first contact, relaxed in r²SCAN. All places are in Cartesian Å, with x and y from the aim, and z from the host's top. The line of flight crosses x = y = 0 at z = 3.53.", "cell": [[6.439, 11.153, 0.0], [-12.878, 0.0, 0.0], [0.0, 0.0, 24.8]], "r²SCAN_gap_on_these_k-points_eV": 5.99, "atoms": ["Cl -0.04 4.96 1.52", "Cl -3.51 3.63 1.01", "Cl -0.41 1.89 0.72", "Cl 3.06 1.15 0.72", "Cl 2.72 -1.99 0.61", "Cl -2.32 -0.55 0.27", "Si 0.21 3.67 0.00", "Si -4.64 2.43 -0.15", "Cl -0.36 -3.03 -0.17", "O 1.76 3.53 -0.44", "Si 2.59 2.22 -0.92", "Si 3.52 -2.98 -0.94", "Si -1.03 -1.36 -1.06", "O -0.65 4.08 -1.29", "O -3.76 1.82 -1.37", "O 0.26 -0.48 -1.43", "O -3.17 -3.39 -1.43", "O 3.99 2.61 -1.59", "O 1.73 1.49 -2.08", "O 2.47 -3.20 -2.16", "O -1.81 -1.56 -2.48", "Si 0.74 0.39 -2.71", "Si 1.55 -4.39 -2.78", "Si -2.91 -2.68 -2.87", "Si -0.98 4.19 -2.87", "Si -3.53 2.20 -2.93", "O -2.25 3.19 -3.02", "O 0.23 -3.72 -3.42", "O 4.00 -0.51 -3.44", "O -0.52 1.06 -3.44", "O 0.36 3.96 -3.77", "O -3.12 0.91 -3.82", "O 1.45 -0.51 -3.84", "Si -1.68 0.82 -4.56", "Si 2.87 -0.73 -4.57", "O -1.65 -0.66 -5.20"]}, "notes_on_the_results": {"doubts": ["The total energy rose by up to 0.55 eV (2% of the impact's energy)."]}, "run_times": ["r²SCAN relaxation in VASP (133 atoms): 1,722 s on 32 vCPUs (AMD EPYC).", "single points of a free atom or molecule in VASP, in several spin states (r²SCAN) (1 atoms): 32 s on 16 vCPUs (AMD EPYC).", "a leg of a r²SCAN trajectory in VASP, 2 runs (134 atoms): 4,397 to 5,594 s each on 32 vCPUs (AMD EPYC).", "r²SCAN relaxation in VASP, after an impact, 2 runs (134 atoms): 2,610 to 2,793 s each on 32 vCPUs (AMD EPYC).", "single points in VASP (r²SCAN, r²SCAN+rVV10, PBEsol, RPBE), 3 runs (133 to 134 atoms): 318 to 381 s each on 32 vCPUs (AMD EPYC, Intel Xeon).", "single points of a free atom or molecule in VASP, in several spin states (r²SCAN, r²SCAN+rVV10, PBEsol, RPBE) (1 atoms): 54 s on 16 vCPUs (AMD EPYC).", "r²SCAN single point in VASP, with Bader's charges by critic2 (133 atoms): 172 s on 32 vCPUs (AMD EPYC)."]}